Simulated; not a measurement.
{"property": "how strain changes a point defect's energies", "host": "quartz-type GeO2", "formula": "GeO2", "defect": "F on a site of O paired with a vacancy of Ge", "symbol": "F_O–v_Ge", "method": "Plane-wave PAW DFT, in a supercell of 126 sites with one k-point away from Γ, Gaussian smearing of 0.01 eV and no symmetry, at 0 K and without vibrations, dispersion or spin–orbit coupling. Each charge starts from its own lowest site, structure and spin, which a search of many sites, rebonded shapes and random moves had found in r²SCAN and HSE06, without strain and with an older build. HSE06 relaxed the atoms to 0.005 eV/Å without strain, and to 0.01 at each strain of the series. DD-r²SCAN and r²SCAN each moved the atoms again, without strain. Each method has its own lattice and elastic constants, and its cutoff's middle is 510 eV in HSE06, 570 eV in DD-r²SCAN and 570 eV in r²SCAN. DD-r²SCAN is a dielectric-dependent global hybrid on r²SCAN, whose 33.9% of exact exchange is the inverse of r²SCAN's optical permittivity. Each relaxed cell was searched for lower electronic states, with an open shell's net spin held. A strained one starts from the unstrained structure and magnetic order, so another form may come lower under strain. Dipoles come from the stress less the perfect supercell's, averaged over the defect's own symmetry. Charged formation energies have Kumagai and Oba's correction, with r²SCAN's static permittivity and its slope in the strain. Their dipoles take the band edge's own slope, in place of the program's estimated offset.", "known_error": "Against measurements, and as a share of their mean size, HSE06 missed the volumes of 12 dopants in Si, Ge, GaAs and diamond by 20% on average, the pressure shifts of 16 levels in Si, Ge, GaAs and InP by 19%, and the traceless dipoles of 6 defects in Si and diamond by 26%, with every clear sign right. Most of those levels' shifts are largely the band's own. No other host was checked, and so no oxide or nitride.", "definitions": "Strain and stress are positive in tension. The conventional cell's a lies along x and its b in the plane of x and y, and tensors are listed as xx, yy, zz, yz, xz and xy. The elastic dipole is minus the formation energy's slope in the strain, with the atoms' chemical potentials fixed. The relaxation volume is that energy's slope in the pressure, where 1 Å³ is 6.24 meV/GPa. It's the crystal's change of volume at a fixed number of sites. An atom's listed neighbours are only its nearest, and may leave out bonds that are over about a tenth longer. So these volumes and the series leave out the new site that a vacancy's atom may take elsewhere, which its formation volume and enthalpy would include. A charged defect's values depend on where its electrons go, and have the Fermi level tied to the valence band's top unless they name the conduction band. Where a strain splits either edge, dipoles and slopes take its mean, while the series takes the highest valence state and the lowest conduction one. Under biaxial strain the crystal is a film on the named plane with a free face, and under uniaxial stress a bar along the named direction with free sides, both by linear elasticity. Slopes are for the printed orientation under each equivalent plane or direction. The series takes at each sign the one that lowers the energy most, as if the defect could turn. Each charge is oriented and turned by itself, so the difference of two charges' printed slopes needn't be a level's. The values hold only for the printed form and its copies under the host's symmetry. Any form on an unlike site or along an unlike bond wasn't strained, though it can lie close in energy and have slopes of the other sign.", "notes": ["By the search it can also take the charge -3, +1 and +2, at which it wasn't strained.", "All the methods share a supercell and k-point that needn't have the host's symmetry. Where an unpaired electron has nearly equal orbitals to choose from, that can pick one or turn the dipole.", "At a biaxial strain of -2% in HSE06, the charge 0 may have changed its form, as an atom moved 0.32 Å."], "host_crystal": {"space_group": "P3_121", "a_b_c_Å": {"HSE06": [5.066, 5.066, 5.698], "DD-r²SCAN": [4.996, 4.996, 5.633], "r²SCAN": [4.987, 4.987, 5.675]}, "volume_per_atom_Å3": {"HSE06": 14.07, "DD-r²SCAN": 13.53, "r²SCAN": 13.58}, "bulk_modulus_GPa": {"HSE06": 37, "DD-r²SCAN": 39, "r²SCAN": 40}, "elastic_constants_in_HSE06_GPa": {"C11": 62, "C12": 19, "C13": 22, "C14": -3, "C24": 3, "C33": 99, "C44": 37, "C56": -3, "C66": 22}, "band_gap_eV": {"HSE06": 5.51, "DD-r²SCAN": 7.84, "r²SCAN": 4.22}, "gap_under_pressure_meV_per_GPa": {"HSE06": 56.0, "DD-r²SCAN": 51.3, "r²SCAN": 41.7}, "dipole_to_add_per_unit_charge_for_the_conduction_band_in_HSE06_eV": [2.2, 2.2, 1.5, 0.0, 0.0, 0.0]}, "states": [{"charge": 0, "net_spin_μB": 1, "structure_in_HSE06": {"point_group_within_0.04_Å": "1", "in_words": "One F has 1 Ge at 1.70 Å, and lies 0.22 Å from a site of O, which in the perfect crystal has 2 neighbours at a mean 1.74 Å. One O lies between the sites, with 1 O at 1.44 Å and 1 Ge at 1.81 Å. One O lies between the sites, with 2 Ge at 1.73 to 1.74 Å. A site of Ge, which in the perfect crystal has 4 neighbours at a mean 1.74 Å, is empty, with 2 O at 1.83 to 1.84 Å and 1 F at 1.96 Å from its middle. A site of O, which in the perfect crystal has 2 neighbours at a mean 1.74 Å, is empty, with 1 Ge at 1.59 Å from its middle. A site of O, which in the perfect crystal has 2 neighbours at a mean 1.74 Å, is empty, with 1 Ge at 1.62 Å and 1 Ge at 2.30 Å from its middle. The host's other largest moves are Ge by 0.56 Å, O by 0.55 Å, O by 0.42 Å and Ge by 0.35 Å. The largest moments, in μB, are 0.91 on O.", "nearest_atoms_Å": ["F 2.48 -1.09 -1.18", "O 0.57 -1.02 0.82", "O -1.37 1.28 0.29", "O 0.12 -2.39 0.86", "Ge -0.67 0.17 1.41", "Ge -1.69 2.75 -0.58", "Ge 3.30 -1.75 -2.52", "O -0.21 -2.00 -2.07", "O -2.31 4.13 0.26"]}, "Bader_charges_and_volumes_in_HSE06": "F -0.72 e and 17.4 Å³; O -0.61 e and 14.3 Å³; O -1.33 e and 19.0 Å³; the perfect host's Ge +2.60 e and 7.5 Å³; the perfect host's O -1.30 e and 17.3 Å³", "elastic_dipole_eV": {"HSE06": [0.3, -7.5, 1.6, -2.2, -2.9, 6.9], "DD-r²SCAN": [-0.9, -7.3, 1.0, -2.6, -3.0, 6.6], "r²SCAN": [-1.2, -6.4, -0.4, -1.6, -2.4, 5.7]}, "relaxation_volume_Å3": {"HSE06": -11.2, "DD-r²SCAN": -13.2, "r²SCAN": -13.0}, "slopes_of_the_formation_energy": {"meV_per_%_of_biaxial_strain": {"(0 0 1)": {"HSE06": 79, "DD-r²SCAN": 86, "r²SCAN": 75}}, "meV_per_%_of_strain_under_uniaxial_stress": {"[1 0 0]": {"HSE06": -17, "DD-r²SCAN": -7, "r²SCAN": -9}, "[1 1 0]": {"HSE06": -19, "DD-r²SCAN": -21, "r²SCAN": -23}, "[0 1 0]": {"HSE06": 124, "DD-r²SCAN": 121, "r²SCAN": 108}}}}, {"charge": -1, "net_spin_μB": 0, "structure_in_HSE06": {"point_group_within_0.1_Å": "1", "in_words": "One F has 1 Ge at 1.70 Å, and lies on a site of O, which in the perfect crystal has 2 neighbours at a mean 1.74 Å. One O lies between the sites, with 1 O at 1.44 Å and 1 Ge at 1.81 Å. One O lies between the sites, with 1 Ge at 1.73 Å and 1 Ge at 1.91 Å. A site of O, which in the perfect crystal has 2 neighbours at a mean 1.74 Å, is empty, with 1 Ge at 1.55 Å from its middle. A site of Ge, which in the perfect crystal has 4 neighbours at a mean 1.74 Å, is empty, with 1 O at 1.84 Å and 1 F at 1.85 Å from its middle. A site of O, which in the perfect crystal has 2 neighbours at a mean 1.74 Å, is empty, with 1 Ge at 2.12 Å from its middle. In all, the count of empty sites is 4, and that of guests and atoms off their own sites 4. The host's other largest moves are O by 0.76 Å, Ge by 0.57 Å, O by 0.55 Å and Ge by 0.48 Å.", "nearest_atoms_Å": ["O 2.42 -0.70 -0.66", "O -0.53 -0.22 -1.08", "O -2.36 2.25 0.52", "F -0.92 -1.48 1.64", "O -1.50 -1.26 -1.29", "Ge 1.09 -0.67 -1.76", "Ge 0.08 -2.77 2.11", "Ge -2.83 1.98 2.16", "Ge -3.41 3.83 0.31", "O 5.37 -0.14 -0.67", "O -3.94 3.34 2.03"]}, "Bader_charges_and_volumes_in_HSE06": "F -0.72 e and 18.0 Å³; O -0.61 e and 15.3 Å³; O -1.26 e and 17.9 Å³", "elastic_dipole_eV": {"HSE06": [-11.1, 2.5, 1.4, 3.0, -0.3, 1.6], "DD-r²SCAN": [-11.2, 1.5, 0.8, 3.1, -0.4, 2.0], "r²SCAN": [-9.9, 0.5, 0.5, 2.1, -0.4, 1.7]}, "relaxation_volume_Å3": {"HSE06": -13.6, "DD-r²SCAN": -15.9, "r²SCAN": -15.5}, "relaxation_volume_with_the_Fermi_level_at_the_conduction_band_Å3": {"HSE06": -22.6, "DD-r²SCAN": -24.1, "r²SCAN": -22.1}, "slopes_of_the_formation_energy": {"meV_per_%_of_biaxial_strain": {"(0 0 1)": {"HSE06": 92, "DD-r²SCAN": 100, "r²SCAN": 97}}, "meV_per_%_of_strain_under_uniaxial_stress": {"[1 0 0]": {"HSE06": 116, "DD-r²SCAN": 114, "r²SCAN": 102}, "[1 1 0]": {"HSE06": -24, "DD-r²SCAN": -25, "r²SCAN": -21}, "[0 1 0]": {"HSE06": 10, "DD-r²SCAN": 19, "r²SCAN": 18}}}}], "levels": [{"transition": "(0/-1)", "notes": ["These charges' lowest forms are different centres, on unlike sites, along unlike axes or with their parts exchanged. So this level and its shifts hold only if the defect can move from one to the other."], "above_the_valence_band_eV": {"HSE06": 3.01, "DD-r²SCAN": 4.49, "r²SCAN": 2.02}, "growth_of_its_distance_from_the_valence_band_meV_per_GPa": {"HSE06": -15, "DD-r²SCAN": -17, "r²SCAN": -16}, "growth_of_its_distance_from_the_conduction_band_meV_per_GPa": {"HSE06": 71, "DD-r²SCAN": 68, "r²SCAN": 57}}], "agreement_of_the_methods": "Each of the defect's volumes and slopes has 3 methods. Of the 13 that aren't close to zero, they agree on every sign, and their range is a median 14% of the largest size. They agree on the order of the charges' volumes.", "series_in_HSE06": {"hydrostatic_pressure": {"volume_change_%": [-1.5, 0.0, 1.5], "pressure_GPa": [0.57, 0.0, -0.55], "band_gap_eV": [5.543, 5.513, 5.48], "charge_0": {"change_in_formation_energy_meV": [-41, 0, 36], "mean_distance_from_F_to_its_1_nearest_Ge_Å": [1.704, 1.704, 1.705], "mean_distance_from_an_empty_site_of_Ge_to_its_neighbours_less_any_that_has_left_its_site_Å": [1.878, 1.877, 1.878]}, "charge_-1": {"change_in_formation_energy_meV": [-49, 0, 43], "mean_distance_from_F_to_its_1_nearest_Ge_Å": [1.702, 1.702, 1.703], "mean_distance_from_an_empty_site_of_Ge_to_its_neighbours_less_any_that_has_left_its_site_Å": [1.842, 1.847, 1.849]}, "(0/-1)_between_different_centres_above_the_valence_band_eV": [2.999, 3.007, 3.014]}, "biaxial_strain_on_(0 0 1)": {"strain_%": [-2.0, -1.0, 0.0, 1.0, 2.0], "stress_GPa": [-1.51, -0.73, 0.0, 0.7, 1.36], "volume_change_per_unit_strain": 1.55, "band_gap_eV": [5.557, 5.546, 5.513, 5.474, 5.432], "rise_of_the_valence_top_beyond_its_mean_slope_meV": [26, 3, 0, 0, 0], "charge_0": {"change_in_formation_energy_meV": [-182, -84, 0, 74, 142], "mean_distance_from_F_to_its_1_nearest_Ge_Å": [1.704, 1.704, 1.704, 1.705, 1.705], "mean_distance_from_an_empty_site_of_Ge_to_its_neighbours_less_any_that_has_left_its_site_Å": [1.916, 1.903, 1.877, 1.867, 1.857]}, "charge_-1": {"change_in_formation_energy_meV": [-228, -98, 0, 84, 156], "mean_distance_from_F_to_its_1_nearest_Ge_Å": [1.703, 1.702, 1.702, 1.702, 1.702], "mean_distance_from_an_empty_site_of_Ge_to_its_neighbours_less_any_that_has_left_its_site_Å": [1.869, 1.859, 1.847, 1.834, 1.818]}, "(0/-1)_between_different_centres_above_the_valence_band_eV": [2.961, 2.992, 3.007, 3.016, 3.02]}, "uniaxial_stress_along_[1 0 0]_unless_another_is_named": {"strain_%": [-1.0, 0.0, 1.0], "stress_GPa": [-0.52, 0.0, 0.54], "volume_change_per_unit_strain": 0.58, "band_gap_eV": [5.525, 5.513, 5.498], "charge_0": {"direction": ["[0 1 0]", null, "[1 1 0]"], "change_in_formation_energy_meV": [-121, 0, -22], "mean_distance_from_F_to_its_1_nearest_Ge_Å": [1.704, 1.704, 1.704], "mean_distance_from_an_empty_site_of_Ge_to_its_neighbours_less_any_that_has_left_its_site_Å": [1.884, 1.877, 1.872]}, "charge_-1": {"direction": ["[1 0 0]", null, "[1 1 0]"], "change_in_formation_energy_meV": [-113, 0, -27], "mean_distance_from_F_to_its_1_nearest_Ge_Å": [1.702, 1.702, 1.703], "mean_distance_from_an_empty_site_of_Ge_to_its_neighbours_less_any_that_has_left_its_site_Å": [1.858, 1.847, 1.844]}, "(0/-1)_between_different_centres_above_the_valence_band_eV": [3.014, 3.007, 3.002]}}, "run_times": ["HSE06 relaxation and search for lower states of the perfect supercell, in the DFT code (126 atoms): 28 s on one H200.", "HSE06 relaxation and search for lower states, in the DFT code, 2 runs (125 atoms): 35 to 53 s each on one H100.", "HSE06 relaxations and searches for lower states under strain of the perfect supercell, in the DFT code, 5 runs (126 atoms): 38 to 70 s each on one H200.", "HSE06 relaxations and searches for lower states under strain, in the DFT code, 2 runs (125 atoms): 177 to 318 s each on one H100.", "DD-r²SCAN relaxation and search for lower states of the perfect supercell, in the DFT code (126 atoms): 34 s on one H200.", "DD-r²SCAN relaxation and search for lower states, in the DFT code, 2 runs (125 atoms): 42 to 70 s each on one H100.", "r²SCAN relaxation and search for lower states of the perfect supercell, in the DFT code (126 atoms): 163 s on 8 vCPUs (AMD EPYC).", "r²SCAN relaxation and search for lower states, in the DFT code, 2 runs (125 atoms): 156 to 382 s each on 8 vCPUs (AMD EPYC)."]}